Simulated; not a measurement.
{"formula": "CaY2IrO6", "space_group": "P2_1/c", "property": "phonon spectrum", "method": {"name": "harmonic phonons by finite displacements in r²SCAN", "program": "Our DFT code for the forces and phonopy 4.13 for the interpolation, with our own scripts for the force constants and sums", "known_error": "In our tests of r²SCAN, 11 of 136 crystals with a measured structure had an imaginary mode, and in 7 crystals whose lowest mode was at 20i to 73i cm⁻¹, VASP's lay within 9 cm⁻¹ of it."}, "notes": ["The force constants are from frozen waves at 8 distinct wavevectors, on a superlattice that is at least 10 Å across.", "Its magnetic state has less symmetry than its space group, as has any distortion that comes with it, which can split modes, and where it makes two kinds of one named point, the softer is listed.", "The LO–TO splitting is from Born charges and ε∞ found by perturbation theory in our DFT code with PBEsol+U, on the crystal as relaxed in PBEsol+U, with a U of 2.5 eV on Ir, so the longitudinal modes and the highest frequency are less sure than the rest.", "The optical frequencies at Γ are without the shift of the longitudinal modes.", "The zone's boundary is listed only where a wave doubles the cell.", "The dispersion's lines are in the reciprocal axes of the conventional cell, and run from Γ up to the wave that doubles the primitive cell. A point with * is interpolated, which is least sure for the lowest branches, and can make a real mode imaginary. At ζ = 0 the longitudinal modes have their shift for that direction. The moments make some equivalent directions unlike. Each line is only one of those, and its indices don't say which.", "A negative frequency is an imaginary one.", "Wavevectors q are in the reciprocal axes of the conventional cell.", "The values leave out spin–orbit coupling.", "The remaining notes are on the crystal's structure and ground state.", "The ground state's band edges weren't searched for again with spin–orbit coupling, so its gap with that may be too wide. The ground state's two gaps alone don't show whether spin–orbit coupling has inverted the bands.", "With spin–orbit coupling a gap in r²SCAN is usually too narrow, unless the bands are inverted, so it needn't be nearer the real one than the gap without.", "The magnetic orders were compared without spin–orbit coupling, which is strong on Ir, and can change which is lowest.", "r²SCAN can choose the wrong magnetic order, or give one to a crystal that really has none."], "caution": "Some of these results are doubtful; see the notes after them.", "values": {"has_imaginary_modes": true, "most_imaginary_frequency_cm-1": -97, "most_imaginary_at": "q = (1/2, 0, 0)", "highest_frequency_cm-1": 676, "optical_frequencies_at_gamma_cm-1": [-23, 59, 64, 77, 101, 122, 125, 131, 132, 142, 146, 152, 162, 181, 197, 212, 220, 232, 233, 241, 254, 258, 265, 277, 290, 293, 297, 302, 306, 317, 332, 340, 372, 382, 382, 393, 396, 418, 424, 439, 440, 446, 463, 495, 511, 515, 520, 524, 536, 556, 568, 577, 582, 584, 591, 670, 671], "highest_longitudinal_frequency_at_gamma_cm-1": 675, "frequencies_at_zone_boundary_cm-1": {"q = (1/2, 0, 0)": [-97, 48, 56, 86, 87, 98, 104, 108, 111, 115, 117, 131, 134, 137, 156, 163, 168, 174, 193, 204, 206, 237, 241, 252, 254, 254, 268, 292, 305, 310, 315, 327, 342, 344, 345, 355, 364, 388, 394, 411, 412, 427, 432, 451, 462, 482, 487, 508, 525, 532, 538, 548, 548, 548, 575, 597, 641, 653, 667, 667], "q = (1/2, 0, 1/2)": [-70, -68, 61, 61, 92, 93, 109, 109, 114, 114, 127, 127, 144, 144, 160, 160, 175, 175, 183, 183, 221, 221, 251, 251, 269, 269, 286, 286, 308, 308, 313, 314, 339, 339, 352, 352, 379, 379, 402, 402, 420, 420, 440, 440, 460, 460, 503, 503, 521, 522, 540, 541, 555, 556, 587, 588, 655, 655, 661, 662], "q = (1/2, 1/2, 1/2)": [-42, -40, 59, 59, 92, 92, 106, 106, 121, 121, 135, 135, 140, 140, 145, 145, 154, 154, 191, 192, 208, 209, 240, 240, 257, 257, 285, 285, 321, 321, 334, 334, 350, 351, 366, 366, 371, 372, 405, 405, 412, 413, 437, 437, 477, 477, 486, 487, 510, 510, 553, 553, 556, 557, 602, 602, 622, 622, 657, 661], "q = (1/2, 1/2, 0)": [-38, -36, 87, 87, 97, 97, 99, 99, 117, 117, 127, 127, 140, 140, 142, 142, 153, 153, 172, 172, 204, 204, 252, 252, 262, 262, 287, 287, 317, 317, 336, 336, 352, 353, 354, 354, 383, 383, 398, 399, 420, 421, 431, 431, 464, 465, 493, 493, 522, 522, 542, 544, 575, 576, 589, 590, 625, 626, 659, 660], "q = (0, 1/2, 1/2)": [-37, -34, 76, 76, 95, 95, 105, 105, 124, 124, 133, 133, 151, 153, 155, 156, 180, 180, 191, 191, 221, 222, 245, 246, 246, 247, 286, 286, 307, 308, 325, 325, 326, 326, 348, 348, 372, 373, 400, 400, 427, 428, 431, 431, 491, 494, 494, 494, 515, 515, 536, 539, 562, 562, 583, 584, 650, 650, 653, 653], "q = (0, 1/2, 0)": [-16, -12, 74, 74, 88, 89, 104, 105, 124, 125, 133, 133, 152, 152, 163, 163, 175, 175, 182, 183, 222, 222, 246, 246, 262, 262, 280, 280, 310, 310, 315, 315, 328, 328, 351, 351, 372, 372, 402, 402, 423, 423, 437, 437, 479, 479, 503, 503, 520, 522, 536, 538, 559, 559, 582, 583, 644, 644, 661, 661], "q = (0, 0, 1/2)": [45, 46, 51, 51, 61, 61, 95, 95, 115, 115, 137, 138, 157, 157, 176, 176, 180, 180, 202, 203, 220, 220, 232, 232, 266, 266, 292, 292, 298, 298, 305, 306, 330, 330, 351, 351, 387, 387, 396, 396, 429, 429, 448, 448, 463, 463, 509, 510, 527, 529, 532, 534, 572, 572, 580, 581, 607, 607, 670, 670]}, "dispersion_cm-1": {"(ζ, 0, 0)": {"ζ = 0": [-23, 0, 0, 0, 59, 64, 82, 101, 122, 125, 131, 135, 142, 146, 151, 181, 193, 197, 212, 220, 232, 233, 241, 254, 260, 265, 290, 293, 297, 302, 302, 306, 317, 335, 340, 372, 382, 387, 393, 397, 424, 439, 440, 446, 463, 484, 496, 511, 515, 523, 524, 536, 556, 568, 577, 584, 591, 670, 671, 672], "ζ = 1/4*": [-56, -28, 48, 56, 86, 93, 104, 105, 115, 118, 133, 137, 138, 143, 158, 164, 165, 177, 190, 196, 223, 233, 241, 249, 264, 279, 286, 288, 295, 307, 310, 315, 328, 340, 343, 365, 374, 385, 393, 407, 419, 424, 436, 456, 463, 484, 492, 509, 519, 521, 530, 543, 548, 559, 577, 595, 615, 664, 669, 670], "ζ = 1/2": [-97, 48, 56, 86, 87, 98, 104, 108, 111, 115, 117, 131, 134, 137, 156, 163, 168, 174, 193, 204, 206, 237, 241, 252, 254, 254, 268, 292, 305, 310, 315, 327, 342, 344, 345, 355, 364, 388, 394, 411, 412, 427, 432, 451, 462, 482, 487, 508, 525, 532, 538, 548, 548, 548, 575, 597, 641, 653, 667, 667]}, "(0, ζ, 0)": {"ζ = 0": [-23, 0, 0, 0, 59, 64, 77, 110, 122, 125, 132, 134, 142, 148, 151, 162, 191, 197, 212, 220, 232, 240, 241, 254, 258, 268, 277, 290, 293, 297, 306, 309, 323, 332, 355, 372, 382, 391, 393, 396, 418, 424, 439, 440, 452, 479, 495, 511, 520, 524, 532, 536, 568, 577, 581, 582, 591, 669, 670, 671], "ζ = 5/24*": [-27, 36, 40, 43, 69, 84, 90, 107, 119, 122, 133, 135, 136, 148, 156, 165, 184, 186, 207, 207, 222, 236, 242, 250, 252, 271, 285, 285, 304, 304, 309, 314, 320, 327, 349, 373, 376, 384, 390, 401, 419, 428, 438, 439, 457, 486, 493, 508, 521, 529, 534, 539, 556, 568, 576, 587, 609, 666, 666, 668], "ζ = 1/4*": [-27, 37, 44, 50, 72, 92, 95, 106, 118, 123, 133, 133, 134, 150, 159, 167, 181, 182, 202, 205, 218, 238, 242, 248, 253, 270, 283, 287, 305, 306, 310, 317, 320, 326, 348, 370, 376, 382, 391, 402, 419, 428, 438, 439, 460, 488, 492, 508, 520, 529, 534, 541, 553, 566, 576, 587, 613, 665, 665, 667], "ζ = 1/2": [-16, -12, 74, 74, 88, 89, 104, 105, 124, 125, 133, 133, 152, 152, 163, 163, 175, 175, 182, 183, 222, 222, 246, 246, 262, 262, 280, 280, 310, 310, 315, 315, 328, 328, 351, 351, 372, 372, 402, 402, 423, 423, 437, 437, 479, 479, 503, 503, 520, 522, 536, 538, 559, 559, 582, 583, 644, 644, 661, 661]}, "(0, 0, ζ)": {"ζ = 0": [-23, 0, 0, 0, 59, 64, 101, 107, 122, 125, 131, 140, 142, 146, 152, 181, 185, 197, 212, 220, 232, 233, 245, 254, 261, 265, 279, 290, 294, 297, 302, 306, 317, 333, 340, 372, 382, 385, 393, 410, 424, 439, 440, 445, 446, 463, 511, 512, 515, 524, 536, 556, 568, 572, 577, 584, 591, 613, 670, 671], "ζ = 1/6*": [-28, 16, 22, 35, 62, 66, 99, 104, 118, 122, 138, 139, 144, 148, 156, 178, 186, 194, 209, 218, 224, 232, 241, 247, 265, 265, 283, 291, 295, 297, 298, 312, 322, 332, 339, 369, 383, 387, 392, 406, 427, 435, 437, 452, 452, 461, 509, 512, 519, 523, 536, 550, 569, 573, 577, 583, 594, 613, 670, 671], "ζ = 1/4*": [-25, 25, 31, 50, 66, 68, 93, 105, 115, 117, 141, 143, 145, 149, 161, 175, 188, 191, 207, 216, 217, 231, 236, 243, 265, 267, 286, 291, 296, 297, 299, 312, 328, 330, 338, 365, 384, 389, 392, 403, 428, 433, 437, 455, 457, 460, 508, 512, 523, 523, 536, 545, 570, 573, 577, 583, 597, 612, 670, 671], "ζ = 1/2": [45, 46, 51, 51, 61, 61, 95, 95, 115, 115, 137, 138, 157, 157, 176, 176, 180, 180, 202, 203, 220, 220, 232, 232, 266, 266, 292, 292, 298, 298, 305, 306, 330, 330, 351, 351, 387, 387, 396, 396, 429, 429, 448, 448, 463, 463, 509, 510, 527, 529, 532, 534, 572, 572, 580, 581, 607, 607, 670, 670]}}, "density_of_states": {"bin_width_cm-1": 40, "percent_of_modes": [1, 4, 9, 10, 7, 4, 7, 7, 8, 6, 8, 4, 5, 7, 5, 2, 5], "percent_imaginary": 2.3}, "mean_frequency_cm-1": null, "zero_point_energy_meV_per_atom": null, "vibrational_entropy_J_per_K_mol_atoms": null, "isochoric_heat_capacity_J_per_K_mol_atoms": null}, "structure": {"cell": {"a": 5.459, "b": 5.807, "c": 9.692, "beta": 124.71}, "sites": [["Y", "4e", 0.2271, 0.0668, 0.7453], ["Ca", "2a", 0, 0, 0], ["Ir", "2d", 0.5, 0, 0.5], ["O", "4e", 0.1382, 0.1735, 0.4419], ["O", "4e", 0.259, 0.7077, 0.4232], ["O", "4e", 0.4094, 0.0745, 0.2667]], "relaxed_in": "r²SCAN", "starting_structure": "a guess, made by putting other elements into a known structure and scaling its cell"}, "ground_state": {"method": "r²SCAN", "program": "our DFT code", "energy_above_hull_meV_per_atom": 95, "magnetic_order": "antiferromagnetic", "kind_of_order_is_decided_in_this_method": false}, "notes_on_the_results": {"notes": ["There are imaginary modes at 7 of the 8 wavevectors that were calculated. The lowest calculated mode is 97i cm⁻¹ at q = (1/2, 0, 0). It has 79% of its kinetic energy on O and 17% on Y. O moves furthest. So the crystal would distort at 0 K, unless zero-point motion prevents it. Heat can make such a structure stable, which harmonic phonons can't show.", "The sums over the modes don't count as values, since they need every mode to be real. With every imaginary mode, which is 2.3% of all, taken as a real one of the same size, the sums over the zone give a mean frequency of 322 cm⁻¹, a zero-point energy of 59.9 meV per atom, and at 298 K an entropy of 22.2 and a heat capacity of 19.9 J/(K·mol of atoms).", "The forces are those of its calculated antiferromagnetic order at 0 K.", "The remaining notes are on the crystal's structure and ground state.", "The crystal's relaxation moved far from the starting structure.", "The magnetic order is undecided, since the lowest states are too close to rank with confidence.", "The gap depends on the order: in r²SCAN and on the same k-points, another state, with a net moment of 1.0 μB per formula unit, has a gap that is 0.19 eV narrower.", "Without a U, the gap in r²SCAN of a compound with moments on an open d shell can be several times too narrow.", "Spin–orbit coupling takes the ground state's largest spin moment from 0.48 to 0.17 μB."]}, "run_times": {"this_property": ["Our DFT code, r²SCAN single point, 289 runs (spin-polarised): from 67 s (40 atoms, 128 k-points) to 10 min (80 atoms, 64 k-points) on 16 vCPUs, summing to 23 h.", "Our DFT code, PBEsol+U single point, 4 runs (40 atoms, spin-polarised): from 11 s (3×3×3 k-mesh) to 75 s (96 k-points) on 16 vCPUs, summing to 2.5 min.", "Our DFT code, PBEsol+U search for the lowest filling of the orbitals (40 atoms, 8 k-points, spin-polarised, light settings): 5.1 min on 4 vCPUs (Intel Xeon).", "Our DFT code, PBEsol+U relaxation (40 atoms, 36 k-points, spin-polarised, 10 steps): 1.8 min on 16 vCPUs (Intel Xeon).", "Our DFT code, PBEsol+U single point with band energies, 3 runs (40 atoms, 90 k-points, spin-polarised): from 81 s (bands at 29 k-points) to 2.9 min (bands at 175 k-points) on 16 vCPUs (Intel Xeon), summing to 5.7 min.", "Our DFT code, PBEsol+U DFPT permittivity and Born charges with their ground state (40 atoms, 90 k-points, further k-points of its own for the field's response, spin-polarised): 14 min on 16 vCPUs (Intel Xeon).", "phonopy, phonon spectrum and thermal properties from given force constants (20 atoms): 33 s on 4 vCPUs (Intel Xeon).", "phonopy, phonon density of states from given force constants (20 atoms): 11 s on 4 vCPUs (Intel Xeon).", "phonopy, phonon dispersion from given force constants (20 atoms): 2 s on 4 vCPUs (Intel Xeon).", "Together these used 379 vCPU-hours."]}}